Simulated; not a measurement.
{"property": "nucleation of a metal on a surface: a small cluster, flat against heaped", "metal": "Ir", "atoms": 5, "substrate": "Pt(111)", "series": ["Ir clusters on Pt(111), by the number of atoms", "Clusters of 5 atoms on Pt(111), by the metal", "Clusters of 5 Ir atoms, by the substrate"], "slab": "The slab was cut from the bulk crystal, and its lowest 32 atoms are held. Its cell has 64 atoms.", "method": "Plane-wave PAW DFT, with a dipole correction, a 3×3 k-mesh and 0.15 eV of Gaussian smearing, from which the energies are extrapolated to none. r²SCAN+rVV10 (cutoff 570 eV) chose the structures. RPBE (420 eV) and PBEsol (420 eV) relaxed those again wherever they give a value, with no wider search. Each of these has its own lattice constant. In the DFT code each final energy had a search for lower electronic states with collinear spins, which doesn't try every magnetic order. There is no spin–orbit, zero-point or thermal term, and no vibrations were calculated. The free atom is in each method's lowest state, which needn't be the real atom's.", "search": "The learned potentials PET-MAD-S v1.6.0 and PET-OMat-S v1.0.0 (with D3) relaxed 200 random, grown and altered starts, and any that split or came within 4.3 Å of its periodic image was dropped. r²SCAN+rVV10 at 450 eV on a 2×2 k-mesh shifted off Γ began to relax 16 of their low structures, and went on with 3, of which 2 had the full settings. A potential also chose some of the relaxations' steps, but every structure here ends on DFT's own forces (at most 0.06 eV/Å, or 0.08 in the other relaxed methods).", "definitions": "A cluster is heaped if an atom sits on top of others, or stands over 1.2 Å above one and clearly further from the slab, so an upright one counts. Any other is called flat, and can be tilted, puckered or even three-dimensional. Either may be a saddle. One under which a bond of the slab has parted counts apart, as reacted. Reactions, alloying and defects weren't searched for. But for their difference, the energies are of the lower of flat and heaped, and a positive binding is a gain.", "known_errors": "This method missed our own marks against measurements. In r²SCAN+rVV10, dimers' binding on metals had a median error of 47% (0.09 eV; always guessing the measured median gives 34%), too strong in 6 of 14, with the right sign in 10 of 11 changes over 0.1 eV. Lone atoms' binding, nearly all on metals, had a median error of 26% (0.53 eV; always guessing the measured median gives 15%), too strong in 21 of 26, with the right sign in 48 of 62 changes over 0.1 eV. Whether the flat cluster of six is the lower gave the observed wetting in 50 of 59 pairs, and wrongly said 'wets' in 9 and 'does not wet' in 0, while guessing that metals alone are wetted gets 50. No nitride, silica or passivated face was among these. A search of twice the effort from another seed, on 25 random pairs of this sort, ended over 0.1 eV lower for 8 of 129 structures and as much higher for 1 (by at most 1.2 eV, or 11% of that one's binding against free atoms). It found 6 forms that the first hadn't, and missed 3. With a denser mesh (and a metal one layer thicker) or a wider sheet, the binding per atom of 12 clusters of four against free atoms moved by at most 0.09 eV (2%). Heaped less flat moved by at most 0.11 eV (10% of its mean size), but for one case whose new search missed the lowest heap, by 2.0 eV.", "doubts": ["Some of these results are doubtful; see the notes after them."], "energies_eV": {"heaped less flat, for the whole cluster (positive if flat is lower)": {"r²SCAN+rVV10": 0.43, "RPBE": 0.14, "PBEsol": 0.3}, "binding per atom, against lone adatoms": {"r²SCAN+rVV10": 1.02, "RPBE": 0.88, "PBEsol": 1.2}, "binding of the last atom, against a lone adatom": {"r²SCAN+rVV10": 1.52, "RPBE": 1.31, "PBEsol": 1.72}, "energy per atom over the bulk metal": {"r²SCAN+rVV10": 1.52, "RPBE": 1.34, "PBEsol": 1.6}, "binding per atom, against free atoms": {"r²SCAN+rVV10": 6.06, "RPBE": 5.19, "PBEsol": 6.78}, "binding against two clusters, of 3 and 2 atoms": {"r²SCAN+rVV10": 1.95, "RPBE": 1.5, "PBEsol": 2.07}}, "agreement_on_the_sign": {"heaped less flat, for the whole cluster (positive if flat is lower)": "all 3 methods agree", "binding per atom, against lone adatoms": "all 3 methods agree"}, "structures_in_r²SCAN+rVV10": {"surface_cell_ang": [[11.1, 0.0], [5.55, 9.62]], "flat": {"shape": "planar", "raised_atoms": 0, "distances_between_neighbours_ang": [2.52, 2.52, 2.53, 2.54, 2.54, 2.55, 2.55], "each_atom's_nearest_in_the_slab_ang": ["Pt 2.56, Pt 2.57, Pt 2.61", "Pt 2.58, Pt 2.64, Pt 2.64", "Pt 2.65, Pt 2.65, Pt 2.67", "Pt 2.56, Pt 2.57, Pt 2.61", "Pt 2.58, Pt 2.64, Pt 2.64"], "heights_over_the_clean_slab's_highest_atom_but_H_ang": [1.99, 2.0, 1.97, 1.99, 2.0], "largest_move_of_a_slab_atom_but_H_ang": 0.22, "bader_charge_e": 0.36, "atoms'_Hirshfeld_moments_muB": [0.6, 1.1, 0.8, 0.6, 1.1], "moment_of_the_cell_muB": 11.4, "work_function_eV": 5.18, "binding_within_the_cluster_lifted_off_and_frozen_eV": 16.56, "binding_of_that_frozen_cluster_to_the_slab_eV": 13.73, "distance_to_its_periodic_image_ang": 6.0, "atoms_from_its_middle_ang": ["Ir 2.55 -0.86 0.00", "Ir 1.27 1.31 0.01", "Ir 0.00 -0.90 -0.02", "Ir -2.55 -0.86 0.00", "Ir -1.27 1.31 0.01"], "nearest_slab_atoms_ang": ["Pt 1.40 -1.95 -2.01", "Pt -1.40 -1.95 -2.01", "Pt 2.89 0.73 -1.99", "Pt -2.89 0.74 -1.99", "Pt 1.39 3.13 -1.81", "Pt -1.39 3.13 -1.81", "Pt -4.20 -1.81 -1.79", "Pt 4.20 -1.81 -1.79", "Pt 0.00 0.64 -2.21"]}, "heaped": {"shape": "three-dimensional", "raised_atoms": 1, "distances_between_neighbours_ang": [2.46, 2.47, 2.49, 2.49, 2.53, 2.53, 2.53, 2.53], "each_atom's_nearest_in_the_slab_ang": ["Pt 2.60, Pt 2.63, Pt 2.63", "Pt 2.55, Pt 2.63, Pt 2.66", "Pt 2.60, Pt 2.63, Pt 2.64", "Pt 2.56, Pt 2.63, Pt 2.66", "Pt 4.32"], "heights_over_the_clean_slab's_highest_atom_but_H_ang": [1.98, 1.97, 1.98, 1.97, 3.8], "largest_move_of_a_slab_atom_but_H_ang": 0.28, "bader_charge_e": 0.5, "atoms'_Hirshfeld_moments_muB": [0.3, 0.3, 0.3, 0.3, 0.1], "moment_of_the_cell_muB": -0.2, "work_function_eV": 4.93, "binding_within_the_cluster_lifted_off_and_frozen_eV": 17.52, "binding_of_that_frozen_cluster_to_the_slab_eV": 12.34, "distance_to_its_periodic_image_ang": 7.8, "atoms_from_its_middle_ang": ["Ir -1.70 -0.44 -0.36", "Ir 0.46 -1.69 -0.37", "Ir -0.46 1.69 -0.36", "Ir 1.69 0.44 -0.37", "Ir 0.00 -0.01 1.46"], "nearest_slab_atoms_ang": ["Pt -0.71 -1.29 -2.61", "Pt 0.77 1.27 -2.61", "Pt -3.48 -1.23 -2.13", "Pt -0.67 3.63 -2.13", "Pt 0.72 -3.65 -2.11", "Pt 3.52 1.20 -2.10", "Pt -2.19 1.27 -2.30", "Pt 2.25 -1.30 -2.30"]}}, "lone_adatom": {"binding_against_the_free_atom_eV": {"r²SCAN+rVV10": 5.04, "RPBE": 4.31, "PBEsol": 5.58}, "in_r²SCAN+rVV10": {"each_atom's_nearest_in_the_slab_ang": ["Pt 2.43, Pt 2.43, Pt 2.43"], "heights_over_the_clean_slab's_highest_atom_but_H_ang": [1.67], "largest_move_of_a_slab_atom_but_H_ang": 0.25, "bader_charge_e": 0.13, "atoms'_Hirshfeld_moments_muB": [1.4], "moment_of_the_cell_muB": 8.5, "work_function_eV": 5.34}}, "free_atom's_unpaired_electrons": {"r²SCAN+rVV10": 3.0, "RPBE": 3.0, "PBEsol": 3.0}, "bulk_metal_cohesive_energy_eV": {"r²SCAN+rVV10": 7.58, "RPBE": 6.53, "PBEsol": 8.38}, "clean_slab_in_r²SCAN+rVV10": {"work_function_eV": 5.83}, "other_runs": "Those of the lone adatom, the clean slab and the other references are in this pair's record of two atoms, and each smaller cluster's in its own.", "notes_on_the_results": {"doubts": ["Under the lone adatom, the slab's own moment changed by +7 μB in r²SCAN+rVV10.", "Under the heaped cluster of 4, the slab's own moment changed by +7 μB in r²SCAN+rVV10.", "Under the flat cluster, the slab's own moment changed by +7 μB in r²SCAN+rVV10.", "The program questioned the state or energy of the flat cluster of 4 in r²SCAN+rVV10 (unconfirmed_state), the heaped cluster in r²SCAN+rVV10 (unconfirmed_state) and the clean slab in r²SCAN+rVV10 (unconfirmed_nonmagnetic_state)."]}, "run_times": ["search for a cluster's structures on the learned potential PET-MAD-S v1.6.0 (69 atoms): 589 s on 8 vCPUs (AMD EPYC).", "search for a cluster's structures on the learned potential PET-OMat-S v1.0.0 (69 atoms): 300 s on 8 vCPUs (AMD EPYC).", "r²SCAN+rVV10 points of a first look at a cluster (first steps chosen on PET-MAD-S v1.6.0, corrected to them), in the DFT code, 9 runs (69 atoms): 235 to 1,024 s each on 8 vCPUs (AMD EPYC, Intel Xeon).", "r²SCAN+rVV10 points of a first look at a cluster (first steps chosen on PET-OMat-S v1.0.0, corrected to them), in the DFT code, 7 runs (69 atoms): 343 to 754 s each on 8 vCPUs (AMD EPYC, Intel Xeon).", "r²SCAN+rVV10 points that relax a cluster, with the search for lower states (first steps chosen on PET-OMat-S v1.0.0, corrected to them), in the DFT code (69 atoms): 1,272 s on 16 vCPUs (Intel Xeon).", "r²SCAN+rVV10 points that relax a cluster, with the search for lower states (first steps chosen on PET-MAD-S v1.6.0, corrected to them), in the DFT code (69 atoms): 1,847 s on 16 vCPUs (AMD EPYC).", "RPBE points that relax a cluster, with the search for lower states (first steps chosen on PET-OMat-S v1.0.0, corrected to them), in the DFT code (69 atoms): 467 s on 16 vCPUs (AMD EPYC).", "PBEsol points that relax a cluster, with the search for lower states (first steps chosen on PET-OMat-S v1.0.0, corrected to them), in the DFT code (69 atoms): 888 s on 16 vCPUs (AMD EPYC).", "r²SCAN+rVV10 single points of a cluster lifted off its slab, with the search for lower states, in the DFT code, 2 runs (5 atoms): 240 to 602 s each on 8 vCPUs (AMD EPYC).", "RPBE points that relax a cluster, with the search for lower states (first steps chosen on PET-MAD-S v1.6.0, corrected to them), in the DFT code (69 atoms): 767 s on 16 vCPUs (AMD EPYC).", "PBEsol points that relax a cluster, with the search for lower states (first steps chosen on PET-MAD-S v1.6.0, corrected to them), in the DFT code (69 atoms): 299 s on 16 vCPUs (AMD EPYC)."]}